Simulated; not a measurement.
{"formula": "Ca5Si3", "space_group": "I4/mcm", "property": "Bader charges", "method": {"name": "r²SCAN, with Bader's analysis of the density", "program": "our DFT code", "known_error": "In our tests on over 100 crystals, our DFT code's and VASP's mean charges of an element differed by 0.01 e in the median, and by about 0.3 e at most, in perchlorates, where our DFT code's match a calculation with all the electrons."}, "notes": ["Sites are numbered by element in the order of the structure's list, and are given only where an element's atoms differ by 0.05 e or more.", "A Bader charge is not an oxidation state: in a salt it's usually smaller, and in an alloy it also counts how the atoms share the space.", "Our own script averages the atoms' charges, and gives any maximum of the density on a bond between two like atoms of a non-metal or metalloid to those atoms.", "Electrons between the atoms, as in an electride, count as an atom's unless the density has a maximum there."], "values": {"mean_charges_e": {"Ca": 1.32, "Si": -2.2}, "charges_of_unlike_sites_e": {"Si1": -2.67, "Si2": -1.96}, "mean_basin_volumes_Å3": {"Ca": 16.3, "Si": 44.7}}, "structure": {"cell": {"a": 7.645, "c": 14.754}, "sites": [["Ca", "4c", 0, 0, 0], ["Ca", "16l", 0.181, 0.681, 0.1391], ["Si", "4a", 0, 0, 0.25], ["Si", "8h", 0.3879, 0.8879, 0]], "relaxed_in": "r²SCAN", "starting_structure": "a guess, made by putting other elements into another crystal's structure, and relaxing or resizing it with learned potentials"}, "ground_state": {"method": "r²SCAN", "program": "our DFT code", "energy_above_hull_meV_per_atom": 0, "magnetic_order": "none"}, "notes_on_the_results": {"notes": ["The remaining notes are on the crystal's structure and ground state.", "The crystal's relaxation began in space group P4/ncc with 32 atoms in the primitive cell, and ended within 0.03 Å of the higher symmetry of space group I4/mcm."]}, "run_times": {"this_property": ["Our DFT code, r²SCAN single point with Bader charges (16 atoms, 200 k-points): 59 s on 4 vCPUs (Intel Xeon)."]}}